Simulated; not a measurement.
{"material": "amorphous Al₇₂Sr₁₆Si₁₂ oxide", "family": "silicate, aluminate and oxynitride glasses", "design": {"Al": 72, "Mg": 0, "Sr": 16, "La": 0, "Y": 0, "Sc": 0, "Ta": 0, "Ti": 0, "nitrogen": 0}, "nominal_atomic_percent": {"Al": 29.03, "Sr": 6.45, "Si": 4.84, "O": 59.68}, "method": "One small cell of this glass, which a learned potential quenched from the melt. r²SCAN in the DFT code relaxed the atoms without spin, in a cell whose volume the potential had set, and HSE06 was run on the result. A gap lies between a cell's highest filled and lowest empty levels at Γ, so tail and defect states count. The formation energy is from the elements' crystals and O₂ and N₂ molecules, with no correction. The quench is many orders of magnitude faster than any real melt's, and the glass has no hydrogen or pores, so a deposited film may be denser or lighter. This composition may crystallise or unmix when it is really melted.", "check_against_measurements": "None of these values has been checked against measurements.", "atoms_in_the_cell": {"Al": 24, "O": 49, "Si": 4, "Sr": 5}, "shows_crystalline_order": false, "formation_energy_ev_per_atom": -3.149, "r2scan_gap_ev": 4.051, "hse06_gap_ev": 5.116, "relaxation": {"converged": true, "steps": 8, "energy_change_ev": -0.076, "largest_force_left_ev_per_angstrom": 0.047}, "structure_from_the_learned_potential": {"cubic_cell_side_angstrom": 10.21, "positions_angstrom": {"Al": [[9.287, 0.197, 7.872], [3.106, 8.268, 1.306], [2.275, 3.31, 6.997], [6.041, 9.203, 2.657], [1.083, 0.325, 0.286], [4.456, 5.798, 7.183], [5.79, 10.188, 5.347], [5.55, 7.525, 5.144], [2.397, 7.229, 6.062], [6.765, 2.177, 3.489], [6.663, 1.002, 7.95], [5.289, 3.677, 8.775], [2.362, 2.032, 2.592], [9.349, 7.103, 9.699], [6.768, 8.668, 9.048], [9.776, 5.497, 5.522], [2.241, 6.118, 9.03], [8.6, 8.63, 5.27], [5.059, 6.358, 0.164], [2.523, 3.009, 9.864], [3.054, 9.132, 3.894], [7.759, 6.351, 7.062], [10.035, 4.321, 0.058], [9.3, 3.161, 7.439]], "O": [[6.38, 2.379, 8.977], [3.333, 6.778, 0.258], [6.32, 7.633, 3.521], [9.511, 3.61, 1.595], [5.536, 1.392, 6.394], [8.54, 2.256, 3.58], [5.364, 5.203, 1.525], [7.899, 10.097, 8.961], [3.176, 7.227, 7.71], [5.24, 5.447, 8.892], [8.841, 5.561, 0.073], [0.698, 6.912, 9.002], [9.173, 9.026, 3.628], [2.763, 2.236, 8.324], [1.017, 2.872, 3.429], [3.949, 6.439, 5.387], [8.692, 6.911, 5.621], [2.511, 0.554, 3.462], [2.357, 9.376, 0.214], [8.72, 4.794, 6.876], [2.077, 8.844, 5.464], [1.609, 4.529, 10.1], [8.036, 7.456, 8.441], [6.936, 8.957, 5.747], [7.455, 9.748, 1.725], [9.437, 4.779, 3.94], [2.437, 7.763, 2.871], [6.219, 2.737, 1.891], [2.835, 4.849, 7.754], [9.206, 7.928, 1.089], [5.603, 9.728, 8.201], [1.928, 1.845, 0.854], [3.625, 3.3, 2.513], [5.881, 3.217, 4.557], [4.265, 3.346, 0.052], [5.191, 3.959, 7.005], [6.081, 6.526, 6.573], [4.524, 9.052, 4.993], [9.542, 9.544, 6.4], [6.182, 0.534, 3.74], [3.345, 2.89, 5.604], [4.396, 9.152, 2.147], [6.118, 7.721, 0.164], [9.992, 0.23, 1.484], [8.343, 1.641, 7.201], [1.212, 6.026, 5.554], [9.559, 3.114, 9.143], [0.598, 3.052, 6.504], [0.486, 0.341, 8.856]], "Si": [[8.994, 9.256, 2.008], [9.689, 3.359, 3.169], [4.957, 2.876, 5.812], [4.906, 3.633, 1.567]], "Sr": [[3.066, 9.764, 8.069], [0.576, 0.759, 4.924], [2.566, 5.393, 3.547], [8.088, 1.778, 0.483], [7.751, 6.058, 2.214]]}}, "structure_relaxed_by_dft": {"cubic_cell_side_angstrom": 10.21, "positions_angstrom": {"Al": [[9.285, 0.188, 7.877], [3.098, 8.266, 1.321], [2.274, 3.314, 7.025], [6.036, 9.188, 2.643], [1.054, 0.324, 0.28], [4.465, 5.797, 7.172], [5.791, 10.169, 5.346], [5.558, 7.513, 5.123], [2.416, 7.239, 6.07], [6.736, 2.178, 3.492], [6.659, 0.985, 7.951], [5.243, 3.65, 8.763], [2.345, 2.012, 2.585], [9.386, 7.12, 9.679], [6.788, 8.661, 9.054], [9.804, 5.508, 5.537], [2.251, 6.143, 9.017], [8.629, 8.647, 5.254], [5.062, 6.356, 0.158], [2.501, 3.011, 9.877], [3.048, 9.121, 3.907], [7.784, 6.375, 7.052], [10.019, 4.32, 0.054], [9.286, 3.154, 7.448]], "O": [[6.34, 2.353, 8.984], [3.345, 6.791, 0.246], [6.325, 7.614, 3.5], [9.483, 3.622, 1.598], [5.536, 1.383, 6.384], [8.502, 2.306, 3.599], [5.345, 5.206, 1.533], [7.898, 10.106, 8.97], [3.213, 7.228, 7.705], [5.255, 5.427, 8.892], [8.863, 5.591, 0.067], [0.715, 6.94, 8.947], [9.186, 9.023, 3.606], [2.773, 2.238, 8.341], [0.98, 2.82, 3.419], [3.96, 6.431, 5.38], [8.721, 6.924, 5.611], [2.514, 0.544, 3.464], [2.298, 9.35, 0.244], [8.75, 4.814, 6.894], [2.094, 8.857, 5.477], [1.588, 4.534, 10.085], [8.066, 7.472, 8.432], [6.961, 8.957, 5.728], [7.451, 9.747, 1.721], [9.49, 4.784, 3.947], [2.447, 7.751, 2.889], [6.195, 2.747, 1.892], [2.854, 4.851, 7.757], [9.235, 7.962, 1.062], [5.612, 9.699, 8.192], [1.906, 1.84, 0.852], [3.597, 3.304, 2.52], [5.825, 3.22, 4.542], [4.244, 3.357, 0.061], [5.193, 3.942, 6.996], [6.098, 6.527, 6.568], [4.543, 9.03, 4.966], [9.565, 9.553, 6.398], [6.181, 0.53, 3.741], [3.322, 2.856, 5.631], [4.398, 9.159, 2.123], [6.145, 7.694, 0.163], [9.959, 0.26, 1.469], [8.334, 1.636, 7.205], [1.243, 6.016, 5.579], [9.531, 3.104, 9.155], [0.599, 3.035, 6.539], [0.491, 0.357, 8.843]], "Si": [[8.993, 9.271, 1.997], [9.675, 3.36, 3.166], [4.932, 2.859, 5.814], [4.876, 3.641, 1.573]], "Sr": [[3.074, 9.743, 8.127], [0.632, 0.786, 4.99], [2.547, 5.405, 3.553], [8.067, 1.778, 0.484], [7.778, 6.087, 2.196]]}}, "run_times": ["a learned potential's quench at 7 K/ps in LAMMPS, 4 melts to a run, 4 runs (399 to 400 atoms): 3,048 to 3,181 s each on 4 vCPUs (AMD EPYC).", "a learned potential's quench of 6 small cells in LAMMPS (82 atoms): 274 s on 4 vCPUs (AMD EPYC).", "r²SCAN relaxation, 6 runs (77 to 82 atoms): 26 to 43 s each on 16 vCPUs (AMD EPYC, Intel Xeon).", "r²SCAN single point, 6 runs (77 to 82 atoms): 7 to 11 s each on 16 vCPUs (AMD EPYC).", "HSE06 single point, 6 runs (77 to 82 atoms): 12 to 21 s each on 16 vCPUs (AMD EPYC, Intel Xeon)."]}